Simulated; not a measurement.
{"property": "nucleation of a metal on a surface: a small cluster", "metal": "Ru", "atoms": 2, "substrate": "Si(100)-(2×1), with one H on each dimer atom", "series": ["Ru clusters on Si(100)-(2×1), with one H on each dimer atom, by the number of atoms", "Clusters of 2 atoms on Si(100)-(2×1), with one H on each dimer atom, by the metal", "Clusters of 2 Ru atoms, by the substrate"], "slab": "The slab was cut from the bulk crystal, with 7 atomic layers and an H-capped back. The lowest 2 layers and their H are held. Its cell has 80 atoms. This is the flat monohydride, whereas a wafer that was last cleaned in HF is rougher and richer in H.", "method": "Plane-wave PAW DFT, with a dipole correction, a 2×2 k-mesh shifted off Γ and 0.03 eV of Gaussian smearing, from which the energies are extrapolated to none. r²SCAN+rVV10 (cutoff 510 eV) chose the structures. PBEsol (510 eV) and rev-vdW-DF2 (510 eV) relaxed those again wherever they give a value, with no wider search. All are on r²SCAN+rVV10's lattice. HSE06+D3(BJ) (510 eV) gives single points on r²SCAN+rVV10's structures. In the DFT code each final energy had a search for lower electronic states with collinear spins, which doesn't try every magnetic order. There is no spin–orbit, zero-point or thermal term, and no vibrations were calculated. The free atom is in each method's lowest state, which needn't be the real atom's.", "search": "The learned potentials PET-MAD-S v1.6.0 and PET-OMat-S v1.0.0 (with D3) and a third one relaxed 486 random, grown and altered starts, some of them as deep as the lone adatom, and any that split or came within 4.3 Å of its periodic image was dropped. r²SCAN+rVV10 at 450 eV on a 1×1 k-mesh shifted off Γ began to relax 15 of their low structures, and went on with 6, of which 2 had the full settings. A potential also chose some of the relaxations' steps, but every structure here ends on DFT's own forces (at most 0.06 eV/Å, or 0.08 in the other relaxed methods). The lone adatom was relaxed from a structure that another search had found.", "definitions": "On the learned potentials most of this metal's clusters break bonds of this surface, so flat and heaped ones aren't compared. The energies are of the lowest structure that was met by relaxing clusters onto the surface, and include any reaction, so the binding against free atoms is only a lower bound. A positive binding is a gain.", "known_errors": "This method missed our own marks against measurements. In r²SCAN+rVV10, dimers' binding on metals had a median error of 47% (0.09 eV; always guessing the measured median gives 34%), too strong in 6 of 14, with the right sign in 10 of 11 changes over 0.1 eV. Lone atoms' binding, nearly all on metals, had a median error of 26% (0.53 eV; always guessing the measured median gives 15%), too strong in 21 of 26, with the right sign in 48 of 62 changes over 0.1 eV. Whether the flat cluster of six is the lower gave the observed wetting in 50 of 59 pairs, and wrongly said 'wets' in 9 and 'does not wet' in 0, while guessing that metals alone are wetted gets 50. No nitride, silica or passivated face was among these. A search of twice the effort from another seed, on 5 random pairs of this sort, ended over 0.1 eV lower for 3 of 10 structures and as much higher for 1 (by at most 0.6 eV, or 4% of that one's binding against free atoms).", "doubts": ["Some of these results are doubtful; see the notes after them."], "energies_eV": {"binding per atom, against lone adatoms": {"r²SCAN+rVV10": 0.24, "PBEsol": 0.44, "rev-vdW-DF2": 0.42, "HSE06+D3(BJ)": 0.16}, "energy per atom over the bulk metal": {"r²SCAN+rVV10": 1.43, "PBEsol": 1.05, "rev-vdW-DF2": 1.53}, "binding per atom, against free atoms": {"r²SCAN+rVV10": 5.25, "PBEsol": 6.72, "rev-vdW-DF2": 5.63, "HSE06+D3(BJ)": 4.84}}, "agreement_on_the_sign": {"binding per atom, against lone adatoms": "all 4 methods agree"}, "structures_in_r²SCAN+rVV10": {"surface_cell_ang": [[10.87, 0.0], [0.0, 10.87]], "lowest": {"shape": "a line", "raised_atoms": 0, "distances_between_neighbours_ang": [2.82], "each_atom's_nearest_in_the_slab_ang": ["Si 2.32, Si 2.43, Si 2.49, Si 2.51, Si 2.55, Si 2.58", "Si 2.42, Si 2.44, Si 2.49, Si 2.49, Si 2.51, Si 2.54"], "heights_over_the_clean_slab's_highest_atom_but_H_ang": [-3.95, -2.56], "largest_move_of_a_slab_atom_but_H_ang": 0.32, "atoms'_Hirshfeld_moments_muB": [0.0, 0.0], "moment_of_the_cell_muB": 0.0, "highest_filled_and_lowest_empty_level_on_the_mesh_from_the_vacuum_eV": [-4.64, -4.03], "binding_within_the_cluster_lifted_off_and_frozen_eV": 1.61, "binding_of_that_frozen_cluster_to_the_slab_eV": 8.88, "distance_to_its_periodic_image_ang": 9.1, "atoms_from_its_middle_ang": ["Ru 1.00 0.71 -0.70", "Ru -1.00 -0.71 0.70"], "nearest_slab_atoms_ang": ["Si 2.12 2.11 -2.16", "Si -2.19 -2.11 2.26", "Si 2.23 -0.70 0.85", "Si -2.29 0.70 -0.82", "Si 0.76 -1.91 -0.59", "Si 3.49 0.70 -0.61", "Si -3.49 -0.69 0.61", "Si -0.82 1.98 0.47", "Si 0.70 0.74 1.86", "Si -1.26 -0.20 3.17", "Si -0.74 -0.64 -1.98", "Si -0.72 -3.32 0.89", "Si 0.68 3.37 -0.81", "Si 0.70 0.73 -3.41"]}}, "states_in_HSE06+D3(BJ)": {"lowest": {"moment_of_the_cell_muB": 0.0, "highest_filled_and_lowest_empty_level_on_the_mesh_from_the_vacuum_eV": [-4.82, -3.82]}, "clean slab": {"band_edges_from_the_vacuum_on_a_2x2_mesh_through_Gamma_eV": [-5.43, -3.59]}}, "lone_adatom": {"binding_against_the_free_atom_eV": {"r²SCAN+rVV10": 5.01, "PBEsol": 6.28, "rev-vdW-DF2": 5.2, "HSE06+D3(BJ)": 4.68}, "in_r²SCAN+rVV10": {"each_atom's_nearest_in_the_slab_ang": ["Si 2.42, Si 2.42, Si 2.42, Si 2.47, Si 2.69, Si 2.70"], "heights_over_the_clean_slab's_highest_atom_but_H_ang": [-3.91], "largest_move_of_a_slab_atom_but_H_ang": 0.13, "atoms'_Hirshfeld_moments_muB": [1.0], "moment_of_the_cell_muB": 2.0, "highest_filled_and_lowest_empty_level_on_the_mesh_from_the_vacuum_eV": [-4.71, -3.94]}}, "free_atom's_unpaired_electrons": {"r²SCAN+rVV10": 4.0, "PBEsol": 4.0, "rev-vdW-DF2": 4.0, "HSE06+D3(BJ)": 4.0}, "bulk_metal_cohesive_energy_eV": {"r²SCAN+rVV10": 6.67, "PBEsol": 7.77, "rev-vdW-DF2": 7.16}, "clean_slab_in_r²SCAN+rVV10": {"band_edges_from_the_vacuum_on_a_2x2_mesh_through_Gamma_eV": [-5.19, -3.77]}, "notes_on_the_results": {"doubts": ["The lone adatom lies 3.9 Å below the slab's highest atom but H, and so in the surface or a hollow of it.", "An atom of the lowest cluster lies 4.0 Å below the slab's highest atom but H, and so in the surface or a hollow of it.", "The cluster that the energies use lies wholly beneath the slab's top layer, so they say nothing of how the metal binds to this surface or wets it.", "On the learned potentials, bonds of the slab parted under 100% of the clusters of four that were let down on it. Such structures are many, so a lower one may well have been missed, for the lone adatom too."]}, "run_times": ["relaxations with a learned potential, and not DFT, 3 runs (81 to 82 atoms): 8 to 20 s each on one shared H100.", "search for a cluster's structures on the learned potential PET-MAD-S v1.6.0, 2 runs (81 to 82 atoms): 275 to 787 s each on 8 vCPUs (Intel Xeon).", "search for a cluster's structures on the learned potential PET-OMat-S v1.0.0, 2 runs (81 to 82 atoms): 281 to 972 s each on 8 vCPUs (AMD EPYC).", "r²SCAN+rVV10 points of a first look at a cluster, in the DFT code, 10 runs (81 to 82 atoms): 90 to 521 s each on 8 vCPUs (AMD EPYC, Intel Xeon).", "r²SCAN+rVV10 points of a first look at a cluster (first steps chosen on PET-MAD-S v1.6.0, corrected to them), in the DFT code, 3 runs (81 to 82 atoms): 151 to 220 s each on 8 vCPUs (AMD EPYC, Intel Xeon).", "r²SCAN+rVV10 points of a first look at a cluster (first steps chosen on PET-OMat-S v1.0.0, corrected to them), in the DFT code, 3 runs (81 to 82 atoms): 165 to 269 s each on 8 vCPUs (AMD EPYC, Intel Xeon).", "r²SCAN+rVV10 points that relax a cluster, in the DFT code, 2 runs (81 to 82 atoms): 109 to 290 s each on 8 vCPUs (AMD EPYC, Intel Xeon).", "r²SCAN+rVV10 points that relax a cluster (first steps chosen on PET-OMat-S v1.0.0, corrected to them), in the DFT code (82 atoms): 461 s on 8 vCPUs (Intel Xeon).", "r²SCAN+rVV10 points that relax a cluster, with the search for lower states, in the DFT code (82 atoms): 256 s on 16 vCPUs (AMD EPYC).", "search for a cluster's structures at the lone adatom's depth, on the learned potential PET-MAD-S v1.6.0, 2 runs (82 atoms): 59 to 77 s each on 16 vCPUs (Intel Xeon).", "search for a cluster's structures at the lone adatom's depth, on the learned potential PET-OMat-S v1.0.0, 2 runs (82 atoms): 58 to 99 s each on 16 vCPUs (AMD EPYC, Intel Xeon).", "r²SCAN+rVV10 points of a first look at a cluster (first steps chosen on PET-MAD-S v1.6.0, corrected to them), in the DFT code, 3 runs (82 atoms): 34 to 37 s each on one H100.", "r²SCAN+rVV10 points of a first look at a cluster (first steps chosen on PET-OMat-S v1.0.0, corrected to them), in the DFT code, 4 runs (82 atoms): 19 to 48 s each on one H100.", "r²SCAN+rVV10 points that relax a cluster (first steps chosen on PET-OMat-S v1.0.0, corrected to them), in the DFT code, 2 runs (82 atoms): 20 to 22 s each on one H100.", "r²SCAN+rVV10 points that relax a cluster (first steps chosen on PET-MAD-S v1.6.0, corrected to them), in the DFT code, 2 runs (82 atoms): 20 to 43 s each on one H100.", "r²SCAN+rVV10 points that relax a cluster, with the search for lower states (first steps chosen on PET-OMat-S v1.0.0, corrected to them), in the DFT code (82 atoms): 27 s on one H100.", "PBEsol points that relax a cluster, with the search for lower states (first steps chosen on PET-OMat-S v1.0.0, corrected to them), in the DFT code (82 atoms): 23 s on one H100.", "rev-vdW-DF2 points that relax a cluster, with the search for lower states (first steps chosen on PET-OMat-S v1.0.0, corrected to them), in the DFT code (82 atoms): 19 s on one H100.", "HSE06+D3(BJ) single point of a cluster on its slab, with the search for lower states, in the DFT code, 2 runs (81 to 82 atoms): 26 to 48 s each on one H100.", "r²SCAN+rVV10 single points of a cluster lifted off its slab, with the search for lower states, in the DFT code (2 atoms): 15 s on one H100.", "r²SCAN+rVV10 relaxation of a clean slab (80 atoms): 55 s on 16 vCPUs (AMD EPYC).", "test of whether clusters break a slab's bonds, on the learned potential PET-MAD-S v1.6.0 (84 atoms): 352 s on 4 vCPUs (AMD EPYC).", "test of whether clusters break a slab's bonds, on the learned potential PET-OMat-S v1.0.0 (84 atoms): 314 s on 4 vCPUs (AMD EPYC).", "drawing of a cluster's random starts, 5 runs (81 to 83 atoms): 2 to 3 s each on 4 vCPUs (AMD EPYC).", "r²SCAN+rVV10 points that relax a cluster (first steps chosen on PET-MAD-S v1.6.0, corrected to them), in the DFT code, 2 runs (81 atoms): 254 to 289 s each on 8 vCPUs (AMD EPYC).", "r²SCAN+rVV10 points that relax a cluster, with the search for lower states (first steps chosen on PET-MAD-S v1.6.0, corrected to them), in the DFT code (81 atoms): 238 s on 16 vCPUs (Intel Xeon).", "PBEsol relaxation of a clean slab, 2 runs (80 atoms): 13 to 35 s each on 16 vCPUs (AMD EPYC).", "PBEsol points that relax a cluster, with the search for lower states (first steps chosen on PET-MAD-S v1.6.0, corrected to them), in the DFT code (81 atoms): 230 s on 16 vCPUs (Intel Xeon).", "rev-vdW-DF2 relaxation of a clean slab, 2 runs (80 atoms): 22 to 52 s each on 16 vCPUs (AMD EPYC).", "rev-vdW-DF2 points that relax a cluster, with the search for lower states (first steps chosen on PET-MAD-S v1.6.0, corrected to them), in the DFT code (81 atoms): 196 s on 16 vCPUs (Intel Xeon).", "HSE06+D3(BJ) single point of a cluster on its slab, with the search for lower states, in the DFT code (81 atoms): 39 s on one H200.", "r²SCAN+rVV10 points that relax a cluster, with the search for lower states, in the DFT code (81 atoms): 21 s on one H100.", "PBEsol points that relax a cluster, with the search for lower states, in the DFT code (81 atoms): 17 s on one H100.", "rev-vdW-DF2 points that relax a cluster, with the search for lower states, in the DFT code (81 atoms): 22 s on one H100.", "r²SCAN+rVV10 single point of a clean slab, with the search for lower states, in the DFT code (80 atoms): 62 s on 16 vCPUs (AMD EPYC).", "r²SCAN+rVV10 states of a free atom in the DFT code (1 atoms): 43 s on 8 vCPUs (AMD EPYC).", "r²SCAN+rVV10 relaxation of a bulk metal in the DFT code (2 atoms): 17 s on 8 vCPUs (AMD EPYC).", "r²SCAN+rVV10 single point of a clean slab, for its band edges, in the DFT code (80 atoms): 10 s on one H200.", "PBEsol single point of a clean slab, with the search for lower states, in the DFT code (80 atoms): 42 s on 16 vCPUs (AMD EPYC).", "PBEsol states of a free atom in the DFT code (1 atoms): 14 s on 8 vCPUs (AMD EPYC).", "PBEsol relaxation of a bulk metal in the DFT code (2 atoms): 10 s on 8 vCPUs (AMD EPYC).", "rev-vdW-DF2 single point of a clean slab, with the search for lower states, in the DFT code (80 atoms): 49 s on 16 vCPUs (AMD EPYC).", "rev-vdW-DF2 states of a free atom in the DFT code (1 atoms): 30 s on 8 vCPUs (AMD EPYC).", "rev-vdW-DF2 relaxation of a bulk metal in the DFT code (2 atoms): 11 s on 8 vCPUs (AMD EPYC).", "HSE06+D3(BJ) single point of a clean slab, with the search for lower states, in the DFT code (80 atoms): 26 s on one H200.", "HSE06+D3(BJ) states of a free atom in the DFT code (1 atoms): 48 s on 8 vCPUs (AMD EPYC).", "HSE06+D3(BJ) single point of a clean slab, for its band edges, in the DFT code (80 atoms): 11 s on one H100."]}